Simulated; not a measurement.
{"material": "Cmcm ZrSi₂(021) on P-4m2 AlInP₂(112) [zincblende (110)]", "family": "metals on semiconductors and insulators", "design": {"substrate": "AlInP2", "film": "ZrSi2", "fit": 1}, "method": "One abrupt interface between two stoichiometric slabs in vacuum, at 0 K, with the film strained to the substrate. Indices are on the axes of each space group's standard setting. Each crystal was relaxed beforehand in r²SCAN+rVV10 in VASP. The learned potential PET-MAD ranked its faces and endings, and with D3 chose the arrangement, and but for magnetic metals and some other magnets set the film's thinning and inner displacements and each slab's far face, which DFT holds as they are. r²SCAN+rVV10 in our DFT code (PAW, 480 eV, dipole correction) relaxed up to 6 Å on each side of the interface, and the same atoms of each slab alone, for up to three pairs of endings. The values are those of the pair with the highest work of separation less the cost of its two cuts, which is the potential's less what the bare slabs gain in DFT. Band edges are those of the unstrained bulk crystals in HSE06, plus any spin–orbit shift from r²SCAN in VASP, lined up by the atoms' potentials in each slab's middle, and followed to the interface along any field there.", "check_against_measurements": {"summary": "The barriers were compared with published measurements on 249 pairs, whatever face was measured and with a pair's two barriers related by its measured gap, and were 0.45 eV off for electrons and 0.53 for holes (root mean square), with the largest misses on wide gaps. Their differences between two substrates under one metal beat predicting none, though for electrons only narrowly without the gaps of over 5 eV, but those between two metals on one substrate didn't: they were 0.44 eV off against 0.38, though 70% of those measured at 0.2 eV or more had the right sign. The works were compared with those of 62 pairs, mostly from liquid drops on ceramics or glass and then raised by 28% (the median by which the solid metals' calculated surface energies exceed their liquids' measured surface tensions), and were 0.76 J/m² too high on average, most of all on nitrides, SiC and diamond, and their differences were worse than predicting none (1.04 against 0.54 J/m²). The dipole is unchecked. Where two metals' barriers were calculated to differ by 0.65 eV or more, the measured difference was typically a third of that, so a ranking of metals is the calculation's, and may not hold in real contacts. The 25 electron barriers that were calculated at 0.6 eV or less, with 1.5 eV or more for holes, were 0.5 eV too low on average. About a fifth of the library was added after this comparison: most of its magnets, ordered alloys and semimetals, every crystal of over 24 atoms, and those with Pr, Nd or a noble gas. Eleven electron barriers with those metals, seven of them Cr's, were then 0.77 eV off, or 0.43 without Cr on BN, which was 2.2 eV too low. Three more were stopped unfinished.", "properties": {"electron barrier": {"bar": "missed, with an error in a change of substrate of 0.63 eV, against a bar of 0.40 and 1.31 for predicting no change", "least_change_taken_as_resolved": "0.65 eV"}, "hole barrier": {"bar": "missed, with an error in a change of substrate of 0.80 eV, against a bar of 0.40 and 1.71 for predicting no change", "least_change_taken_as_resolved": "0.8 eV"}}, "failed": {"a barrier's change between two metals on one substrate": "an error of 0.44 eV, against a bar of 0.40 and 0.38 for predicting no change", "work of separation": "an error in a change of 1.04 J/m², against a bar of 0.45 and 0.54 for predicting no change"}}, "known_limit": "Against measurements of liquid metals on crystals with a gap, this method's works of separation did worse than predicting no change. They are those of ideal, clean faces, and can be many times the measured ones, above all on diamond, SiC and nitrides.", "warnings": ["AlInP₂ is a small ordered cell, which stands for a crystal whose mixed atoms are usually disordered. Its gap and band edges may differ from a random one's by a few tenths of an eV.", "Nothing tests how far the two crystals would react in time, or whether this interface could be grown. Other faces, endings or oxygen contents can give very different values."], "substrate": {"formula": "AlInP2", "space_group": "P-4m2", "lattice_lengths_A": [4.0, 4.0, 5.688], "face": "(112)", "cells_in_the_ending": 1, "outer_planes_before_relaxing": "AlInP₂, AlInP₂ at 2.1 Å", "on_the_relaxed_bare_face": "each element's outermost atom lies at a depth of 0.0 Å for P, 0.7 Å for In and 0.8 Å for Al", "hse06_gap_eV": 2.19, "r2scan_rvv10_gap_without_spin_orbit_coupling_eV": 1.84, "spin_orbit_coupling_included": true, "bare_ionisation_energy_eV": 5.84, "bare_electron_affinity_eV": 3.65}, "film": {"formula": "ZrSi2", "space_group": "Cmcm", "lattice_lengths_A": [3.682, 14.811, 3.664], "face": "(021)", "cells_in_the_ending": 1, "outer_planes_before_relaxing": "Si, Si at 0.3 Å, Zr₂ at 1.2 Å, Si at 2.0 Å", "on_the_relaxed_bare_face": "each element's outermost atom lies at a depth of 0.0 Å for Si and 1.1 Å for Zr", "note": "The lattice lengths are the unstrained crystal's, and the bare levels the strained film's.", "bare_work_function_eV": 4.89}, "fit": "3 cells of ZrSi₂(021) on 2 of AlInP₂(112), with [3-12] along [20-1], in 90.7 Å² and 144 atoms; the film is strained by +2.4% and −2.9% in the plane and −0.1% along its normal", "values": {"electron_barrier_eV": 0.73, "hole_barrier_eV": 1.46, "work_of_separation_J_per_m2": 1.33, "shortest_distance_across_A": 2.18, "interface_dipole_eV": 0.5}, "standard_errors": {}, "definitions": {"electron_barrier_eV": "The substrate's conduction edge less the Fermi level.", "hole_barrier_eV": "The Fermi level less the substrate's valence edge.", "work_of_separation_J_per_m2": "The energy to part the interface into two relaxed slabs, with the film still strained.", "shortest_distance_across_A": "The shortest distance between an atom of the substrate and one of the film.", "interface_dipole_eV": "How far joining raises the film's levels against the substrate's, from where a common vacuum level puts them."}, "search": ["the learned potential PET-MAD, with D3's dispersion, relaxed 32 placings, and has a work of separation of 1.48 J/m² for this one", "AlInP₂ ends, before relaxing and in one cell of its face, in AlInP₂, AlInP₂ at 2.1 Å", "ZrSi₂ ends, before relaxing and in one cell of its face, in Si, Si at 0.3 Å, Zr₂ at 1.2 Å, Si at 2.0 Å", "AlInP₂'s indices are on its ordered cell's axes, and its (112) is the (110) face of its parent zincblende"], "other_endings": [], "bonding": "shortest distance across 2.18 Å (Si–P, the film's atom first); contacts within 1.17 times their covalent radii and 0.7 Å of both atoms' shortest: Si–P 4.4 per nm² at 2.18–2.38 Å, Si–Al 2.2 per nm² at 2.42–2.52 Å, Si–In 3.3 per nm² at 2.59–2.90 Å, Zr–P 3.3 per nm² at 2.71–2.90 Å, Zr–Al 1.1 per nm² at 2.82 Å, Zr–In 3.3 per nm² at 2.98–3.21 Å", "structure": {"cell_A": [[5.656, 8.022, 0.0], [-5.656, 8.022, 0.0], [0.0, 0.0, 43.2]], "symbols": "P In Al P P In Al P P In Al P P In Al P P In Al P P In Al P P In Al P P In Al P P In Al P P In Al P P In Al P P In Al P P In Al P P In Al P P In Al P P In Al P P In Al P P In Al P Si Si Zr Zr Si Si Si Si Zr Zr Si Si Si Si Zr Zr Si Si Si Si Zr Zr Si Si Si Si Zr Zr Si Si Si Si Zr Zr Si Si Si Si Zr Zr Si Si Si Si Zr Zr Si Si Si Si Zr Zr Si Si Si Si Zr Zr Si Si Si Si Zr Zr Si Si Si Si Zr Zr Si Si", "substrate_atoms": 72, "positions_from_the_learned_potential_A": [[-1.48, 13.87, 6.62], [-0.39, 7.99, 7.3], [-0.42, 11.93, 7.34], [-1.68, 10.06, 6.78], [1.39, 3.85, 8.82], [2.83, 5.94, 8.8], [-2.84, 9.97, 8.84], [-4.23, 8.04, 9.01], [-1.43, 9.88, 10.8], [-0.03, 3.96, 10.94], [-0.02, 7.96, 10.93], [4.2, 6.05, 10.97], [1.41, 7.88, 12.82], [-2.83, 9.97, 12.91], [2.83, 5.96, 12.91], [1.41, 4.05, 13.0], [-1.41, 13.9, 14.83], [-0.0, 7.98, 14.92], [-0.0, 3.97, 14.92], [-1.41, 10.07, 15.01], [1.41, 3.89, 16.83], [2.83, 5.98, 16.92], [-2.83, 9.99, 16.92], [-4.24, 8.08, 17.01], [-1.41, 9.93, 18.84], [0.01, 3.94, 18.89], [-0.07, 7.98, 18.83], [4.25, 6.08, 19.07], [1.39, 7.83, 20.65], [-2.72, 9.99, 21.01], [2.8, 5.99, 20.95], [1.44, 4.03, 20.97], [3.7, 5.52, 23.09], [-4.67, 8.12, 23.35], [-0.22, 3.86, 22.66], [-1.36, 9.54, 23.19], [-1.48, 5.84, 6.62], [5.26, 7.99, 7.3], [-0.42, 3.91, 7.34], [3.98, 10.06, 6.78], [1.39, 11.87, 8.82], [-2.83, 5.94, 8.8], [2.82, 9.97, 8.84], [1.42, 8.04, 9.01], [4.22, 9.88, 10.8], [-0.03, 11.98, 10.94], [-0.02, 15.98, 10.93], [-1.46, 6.05, 10.97], [-4.24, 7.88, 12.82], [2.83, 9.97, 12.91], [-2.83, 5.96, 12.91], [1.41, 12.07, 13.0], [-1.41, 5.88, 14.83], [-0.0, 16.0, 14.92], [-0.0, 11.99, 14.92], [-1.41, 2.05, 15.01], [1.41, 11.91, 16.83], [-2.83, 5.98, 16.92], [2.83, 9.99, 16.92], [1.41, 8.08, 17.01], [4.23, 9.9, 18.84], [0.01, 12.03, 18.92], [-0.01, 16.02, 18.94], [-1.4, 6.04, 19.01], [-4.21, 7.89, 20.87], [2.69, 9.94, 20.85], [-2.8, 5.98, 20.9], [1.41, 12.15, 21.03], [-1.46, 5.88, 22.92], [0.35, 7.68, 22.87], [0.37, 12.93, 23.02], [4.13, 9.93, 22.91], [-2.71, 7.81, 36.58], [-2.71, 4.1, 36.08], [-4.6, 9.5, 35.52], [1.05, 14.11, 35.34], [1.06, 11.41, 34.64], [-2.71, 8.01, 34.25], [-2.72, 5.81, 33.35], [1.05, 2.53, 32.92], [-4.6, 7.89, 32.26], [1.05, 12.43, 31.98], [-2.72, 9.75, 31.32], [-2.71, 6.44, 30.98], [-2.72, 4.27, 30.03], [-4.6, 8.98, 29.69], [1.06, 14.3, 29.02], [-2.72, 10.84, 28.73], [-2.73, 8.17, 28.07], [-2.69, 4.83, 27.68], [1.04, 2.7, 26.76], [-4.6, 7.4, 26.52], [1.08, 12.69, 25.75], [-2.74, 9.24, 25.47], [-2.77, 6.54, 24.77], [2.81, 11.05, 24.36], [1.06, 7.81, 36.58], [1.06, 4.1, 36.08], [-0.83, 9.5, 35.52], [-0.83, 6.09, 35.34], [-0.83, 3.38, 34.64], [1.06, 8.01, 34.25], [1.05, 5.81, 33.35], [-0.83, 10.55, 32.92], [-0.83, 7.89, 32.26], [-0.83, 4.41, 31.98], [1.06, 9.75, 31.32], [1.06, 6.44, 30.98], [1.06, 4.27, 30.03], [-0.83, 8.98, 29.69], [-0.84, 6.3, 29.0], [1.06, 10.84, 28.73], [1.06, 8.18, 28.09], [1.04, 4.88, 27.68], [-0.85, 10.66, 26.77], [-0.88, 7.35, 26.39], [-0.85, 4.67, 25.67], [1.02, 9.24, 25.56], [1.08, 6.6, 25.11], [1.19, 3.06, 24.45], [4.83, 7.81, 36.58], [-0.83, 12.12, 36.08], [2.94, 9.5, 35.52], [2.94, 6.09, 35.34], [-2.71, 11.41, 34.64], [4.83, 8.01, 34.25], [-0.83, 13.83, 33.35], [2.94, 10.55, 32.92], [2.94, 7.89, 32.26], [2.94, 4.41, 31.98], [-0.83, 1.73, 31.32], [-0.83, 14.46, 30.98], [-0.83, 12.29, 30.03], [2.94, 8.98, 29.69], [2.95, 6.3, 29.0], [-0.83, 2.82, 28.73], [4.85, 8.17, 28.07], [-0.84, 12.87, 27.69], [2.98, 10.66, 26.73], [2.97, 7.42, 26.4], [2.95, 4.71, 25.71], [-0.79, 1.22, 25.47], [-0.82, 14.63, 24.78], [-0.82, 11.23, 24.45]], "relaxed_positions_A": [[-1.48, 13.87, 6.62], [-0.39, 7.99, 7.3], [-0.42, 11.93, 7.34], [-1.68, 10.06, 6.78], [1.39, 3.85, 8.82], [2.83, 5.94, 8.8], [-2.84, 9.97, 8.84], [-4.23, 8.04, 9.01], [-1.43, 9.88, 10.8], [-0.03, 3.96, 10.94], [-0.02, 7.96, 10.93], [4.2, 6.05, 10.97], [1.41, 7.88, 12.82], [-2.83, 9.97, 12.91], [2.83, 5.96, 12.91], [1.41, 4.05, 13.0], [-1.41, 13.9, 14.83], [0.0, 7.98, 14.92], [0.0, 3.97, 14.92], [-1.41, 10.07, 15.01], [1.41, 3.89, 16.83], [2.83, 5.98, 16.92], [-2.83, 9.99, 16.92], [-4.24, 8.08, 17.01], [-1.42, 9.93, 18.85], [0.01, 3.96, 18.9], [-0.05, 8.0, 18.86], [4.26, 6.09, 19.04], [1.4, 7.86, 20.69], [-2.72, 10.01, 21.03], [2.83, 6.02, 20.96], [1.47, 4.07, 20.94], [3.77, 5.5, 23.09], [-4.7, 8.15, 23.39], [-0.16, 3.93, 22.64], [-1.37, 9.55, 23.21], [-1.48, 5.84, 6.62], [5.26, 7.99, 7.3], [-0.42, 3.91, 7.34], [3.98, 10.06, 6.78], [1.39, 11.87, 8.82], [-2.83, 5.94, 8.8], [2.82, 9.97, 8.84], [1.42, 8.04, 9.01], [4.22, 9.88, 10.8], [-0.03, 11.98, 10.94], [-0.02, 15.98, 10.93], [-1.46, 6.05, 10.97], [-4.24, 7.88, 12.82], [2.83, 9.97, 12.91], [-2.83, 5.96, 12.91], [1.41, 12.07, 13.0], [-1.41, 5.88, 14.83], [0.0, 16.0, 14.92], [0.0, 11.99, 14.92], [-1.41, 2.05, 15.01], [1.41, 11.91, 16.83], [-2.83, 5.98, 16.92], [2.83, 9.99, 16.92], [1.41, 8.08, 17.01], [4.22, 9.91, 18.84], [-0.0, 12.03, 18.93], [-0.0, 16.03, 18.96], [-1.4, 6.06, 18.99], [-4.23, 7.92, 20.9], [2.73, 9.96, 20.9], [-2.79, 6.01, 20.9], [1.44, 12.16, 21.0], [-1.46, 5.9, 22.9], [0.34, 7.71, 22.91], [0.43, 12.86, 23.03], [4.16, 10.04, 22.94], [-2.73, 7.78, 36.63], [-2.73, 4.08, 36.13], [-4.61, 9.48, 35.57], [1.04, 14.09, 35.39], [1.04, 11.38, 34.69], [-2.73, 7.99, 34.3], [-2.73, 5.78, 33.41], [1.04, 2.51, 32.97], [-4.61, 7.86, 32.31], [1.04, 12.41, 32.03], [-2.73, 9.72, 31.37], [-2.73, 6.41, 31.03], [-2.73, 4.24, 30.08], [-4.61, 8.96, 29.74], [1.05, 14.26, 29.05], [-2.73, 10.82, 28.77], [-2.73, 8.13, 28.1], [-2.69, 4.82, 27.73], [1.03, 2.7, 26.79], [-4.6, 7.38, 26.55], [1.07, 12.68, 25.77], [-2.76, 9.23, 25.51], [-2.76, 6.51, 24.8], [2.78, 11.0, 24.42], [1.04, 7.78, 36.63], [1.04, 4.08, 36.13], [-0.84, 9.48, 35.57], [-0.84, 6.07, 35.39], [-0.84, 3.36, 34.69], [1.04, 7.99, 34.3], [1.04, 5.78, 33.41], [-0.84, 10.53, 32.97], [-0.84, 7.86, 32.31], [-0.84, 4.38, 32.03], [1.04, 9.72, 31.37], [1.04, 6.41, 31.03], [1.04, 4.24, 30.08], [-0.84, 8.96, 29.74], [-0.84, 6.27, 29.05], [1.05, 10.82, 28.77], [1.05, 8.15, 28.15], [1.04, 4.87, 27.72], [-0.86, 10.66, 26.81], [-0.9, 7.33, 26.39], [-0.84, 4.64, 25.75], [1.01, 9.25, 25.64], [1.08, 6.59, 25.12], [1.15, 3.06, 24.48], [4.81, 7.78, 36.63], [-0.84, 12.1, 36.13], [2.93, 9.48, 35.57], [2.93, 6.07, 35.39], [-2.73, 11.38, 34.69], [4.81, 7.99, 34.3], [-0.84, 13.81, 33.41], [2.93, 10.53, 32.97], [2.93, 7.86, 32.31], [2.93, 4.38, 32.03], [-0.84, 1.7, 31.37], [-0.84, 14.44, 31.03], [-0.84, 12.27, 30.08], [2.93, 8.96, 29.74], [2.93, 6.27, 29.05], [-0.84, 2.79, 28.77], [4.82, 8.13, 28.11], [-0.86, 12.85, 27.73], [2.96, 10.65, 26.78], [2.97, 7.4, 26.41], [2.93, 4.69, 25.75], [-0.81, 1.21, 25.53], [-0.82, 14.6, 24.85], [-0.86, 11.25, 24.48]], "largest_force_eV_per_A": 0.026}, "run_times": ["structure search with the learned potential PET-MAD and D3 (144 atoms): 231 s on 16 vCPUs (AMD EPYC).", "r²SCAN+rVV10 potentials and edges of a bulk crystal in our DFT code (4 atoms): 5 s on 16 vCPUs (AMD EPYC).", "HSE06 band edges of a bulk crystal in our DFT code (4 atoms): 7 s on 16 vCPUs (AMD EPYC).", "r²SCAN+rVV10 relaxation of a slab in our DFT code, 3 runs (72 to 144 atoms): 79 to 238 s each on 16 vCPUs (Intel Xeon).", "r²SCAN+rVV10 single point of a slab in our DFT code, 3 runs (72 to 144 atoms): 69 to 340 s each on 16 vCPUs (Intel Xeon)."]}